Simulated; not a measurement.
{"reaction": "Ru(C2H5)Cp(CO) + PH3 → RuH(C2H5)(PH2)Cp(CO)", "what": "Oxidative addition in the gas: the metal inserts into the P–H bond of PH3.", "abbreviations": {"Cp": "cyclopentadienyl, C5H5"}, "about": "One reaction of two uncharged molecules in the gas. The first is a precursor for atomic layer or chemical vapour deposition, a fragment of one or the product of its earlier exchanges, and the other a co-reactant, etchant, by-product or radical that it may meet. Such reactions run where doses overlap, and are only analogues of those on a surface. The reaction was listed by rule, so the same pair may react faster in another way, and its molecules may never have been made. Each is taken as a monomer, though some, such as BH3 and many of Al's, dimerise. Formulas show which atoms are joined, and no multiple bonds.", "method": {"program": "PySCF 2.15.1, in Gaussian basis sets with density fitting. Elements beyond Kr have scalar-relativistic core potentials, and lighter ones no relativity.", "search": "The learned potential OrbMol-v2 searched each molecule's shapes, conformers and spins. It sought the path from random guesses with the bonds half made, and by drawing the free molecules together, and followed each saddle down on both sides. Isomers of one complex are taken to interconvert freely.", "structures": "The lowest few forms of each molecule and the lowest path's saddles were relaxed in ωB97X-D3(BJ), in def2-TZVP with def2-SVP on C and H. So were that path's intermediates, and the reactants' complex and the deepest one where the potential binds them by over 34 kJ/mol, in one whole spin. That functional also gave the harmonic vibrations (by finite differences), the dipoles, the Mayer bond orders and the Hirshfeld charges, whose free atoms are spherical, spin-restricted Hartree–Fock ones.", "energies": "Single points on those structures in def2-TZVPD, with no counterpoise correction. ωB97M-V is the main method, and each molecule has the spin that is lowest in it. Open shells are unrestricted, and so is a singlet saddle, pair's complex or molecule with a partly filled d shell, where ωB97X-D3(BJ) finds that lower. Those states were tested for stability only in that functional, from which the others start. The d⁰ molecules of Cr, Ru and Os were tested too, unless a doubt says otherwise, but are taken as open shells only where all four functionals prefer that by 8 kJ/mol or more, since exact exchange favours it. Other singlet molecules are restricted and untested. r²SCAN has no exact exchange, and usually puts barriers too low. Spin–orbit coupling is left out, but for the levels of free O, OH and halogen atoms, which are from separate first-order PBE0 runs in our DFT code.", "thermal_terms": "Ideal gases at 1 bar, of rigid rotors with unscaled harmonic vibrations, each in one conformer. The entropy of modes under about 100 cm⁻¹ is damped by Grimme's formula. All the methods share these terms.", "rates": "Transition-state theory from the free reactants over each saddle, with Eckart's tunnelling. That is in series with their meeting, as hard spheres 5 Å across, and with the products' parting, by detailed balance with such a meeting (or for a single product, with its falling apart at kT/h). They're forward rates, in the limit of high pressure, with any complex in a steady state. An error of 10 kJ/mol changes one eightfold at 300 °C. The shared entropies' error can be tenfold too, and isn't in the spread."}, "known_errors": ["Against measurements on small molecules, ωB97M-V missed three of our five marks. Its reaction enthalpies are off by 7 kJ/mol on average (8%) in 27 cases with no transition metal, which passed, and by 20 (24%) in 14 with one, which missed. Its 16 rates of abstraction are off threefold on average, which passed. Its 12 other rates are off twentyfold, and their changes between like cases by 106%, which missed. The worst are its only two of transition metals: Ti(NMe2)4 with NH3 is ten million times too slow, for no known reason, and Fe(CO)4 with H2, which changes spin, 20,000 times too fast. Its 20 activation energies are off by 7 kJ/mol (42%), which missed. In that order CCSD(T), which lacks that Ti case, is off by 6%, 16%, elevenfold, eightfold and 21%. Four more cases have no calculated rate. Nearly all the rates are of silanes and germanes, and none is of Mo, W, Ru, Rh or Ir, nor of an exchange between centres, a silylation, an addition to an oxo or a transfer of O.", "In 47 random cases with a rate, most of them small, a separate search from other random starts gave one over ten times higher in 1 (2%), by 300,000 times, and over ten times lower in 2.", "DFT refines only the potential's lowest saddle for a stage, unless that fails. "], "molecules": {"Ru(C2H5)Cp(CO)": {"spin": "singlet", "charges_e": ["Ru +0.29"], "dipole_D": 2.5, "symmetry_number": 1}, "PH3": {"spin": "singlet", "reacting_bonds": ["P–H 1.42 Å, order 0.98"], "charges_e": ["P +0.02"], "dipole_D": 0.72, "symmetry_number": 3}, "RuH(C2H5)(PH2)Cp(CO)": {"spin": "singlet", "reacting_bonds": ["Ru–P 2.39 Å, order 0.90", "Ru–H 1.57 Å, order 0.72"], "charges_e": ["Ru +0.33"], "dipole_D": 4.25, "symmetry_number": 1}}, "the_parted_bond_in_the_product": "P–H 2.19 Å, order 0.12", "reaction_enthalpy_at_298_K_kJ_mol": {"ωB97M-V": -35.4, "PW6B95-D3(BJ)": -30.5, "PBE0-D3(BJ)": -42.2, "r²SCAN-D4": -46.9, "range": "16.4 kJ/mol, 42% of their mean size", "signs": "agree"}, "of_which_zero_point_kJ_mol": 13.5, "reaction_entropy_at_298_K_J_mol_K": -158.1, "ωB97M-V_reaction_free_energy_at_1_bar_kJ_mol": {"100 °C": 23.8, "200 °C": 39.6, "300 °C": 55.2, "400 °C": 70.7}, "paths": [{"whole_spin": "singlet", "tries": 280, "path": "The lowest found. A lower one may exist.", "stages": [{"saddle_between": "the reactants' complex and the product, by descents in DFT", "imaginary_mode_cm-1": "628i", "enthalpy_over_the_free_reactants_at_298_K_kJ_mol": {"ωB97M-V": 5.3, "PW6B95-D3(BJ)": 3.1, "PBE0-D3(BJ)": -3.4, "r²SCAN-D4": -5.9, "range": "11.2 kJ/mol, of values near zero", "signs": "differ"}, "of_which_zero_point_kJ_mol": 8.4, "entropy_at_298_K_J_mol_K": -148.2, "parting": ["P–H 1.43 Å, order 0.84"], "forming": ["Ru–P 2.47 Å, order 0.55", "Ru–H 2.18 Å, order 0.12"], "charge_on_the_first_reactants_atoms_e": -0.06, "structure_Å": "Ru 0.00 0.00 0.00; C 0.47 -1.97 0.65; H 1.44 -1.90 1.19; H 0.66 -2.64 -0.21; C -0.57 -2.62 1.56; H -0.24 -3.61 1.92; H -0.78 -2.00 2.46; H -1.53 -2.76 1.05; C 0.30 0.69 2.10; H 0.59 0.00 2.89; C -1.04 0.93 1.65; H -1.94 0.52 2.10; C -0.98 1.91 0.59; H -1.83 2.33 0.06; C 0.38 2.20 0.35; H 0.77 2.88 -0.41; C 1.18 1.44 1.29; H 2.26 1.45 1.35; C -1.44 -0.74 -0.89; O -2.39 -1.17 -1.38; P 1.90 -0.22 -1.56; H 2.71 -1.38 -1.63; H 0.70 -0.95 -1.83; H 2.01 0.21 -2.90"}], "lowest_complexes_found": [{"what": "the reactants' complex", "enthalpy_over_the_free_reactants_at_298_K_kJ_mol": {"ωB97M-V": -105.6, "PW6B95-D3(BJ)": -103.1, "PBE0-D3(BJ)": -116.3, "r²SCAN-D4": -116.1, "range": "13.2 kJ/mol, 12% of their mean size", "signs": "agree"}, "entropy_at_298_K_J_mol_K": -147.0, "parting": ["P–H 1.42 Å, order 0.92"], "forming": ["Ru–P 2.22 Å, order 0.94", "Ru–H 3.16 Å, order 0.03"], "charge_on_the_first_reactants_atoms_e": -0.14}]}], "rates": {"°C": [100, 200, 300, 400], "log10_rate_constant_cm3_per_molecule_and_s": {"ωB97M-V": [-14.8, -14.6, -14.3, -14.2], "PW6B95-D3(BJ)": [-14.5, -14.3, -14.2, -14.0], "PBE0-D3(BJ)": [-13.7, -13.7, -13.6, -13.5], "r²SCAN-D4": [-13.4, -13.4, -13.4, -13.3], "range": [1.4, 1.2, 0.9, 0.9]}, "ωB97M-V_log10_chance_per_collision": [-5.4, -5.2, -5.0, -4.9], "ωB97M-V_limited_at_300_°C_by": "a saddle", "ωB97M-V_tunnelling_factor_at_the_highest_saddle": [1.3, 1.2, 1.1, 1.1]}, "doubts": ["A single product has to lose its energy in collisions, so at a reactor's low pressure the rate can be far lower, or the product may fall apart in another way.", "Some of these results are doubtful; see the notes after them."], "notes_on_the_results": {"doubts": ["Its highest saddle lies below the free reactants in electronic energy, where transition-state theory overstates the rate. No barrier was sought on the way into the complex before it."]}, "run_times": ["search over shapes, conformers and spins, with the learned potential OrbMol-v2, 3 runs (4 to 24 atoms): 14 to 224 s each on 4 vCPUs (AMD EPYC, Intel Xeon).", "ωB97X-D3(BJ) relaxations and vibrations, and single points in four functionals, in PySCF, 2 runs (20 to 24 atoms): 1,433 to 8,158 s each on 8 vCPUs (AMD EPYC).", "ωB97X-D3(BJ) relaxations and vibrations, and single points in four functionals, in PySCF (4 atoms): 21 s on 4 vCPUs (AMD EPYC).", "search for a reaction's path, with the learned potential OrbMol-v2, 2 runs (24 atoms): 1,567 to 1,677 s each on 16 vCPUs (AMD EPYC).", "ωB97X-D3(BJ) saddle search and vibrations, and single points in four functionals, in PySCF (24 atoms): 6,946 s on 8 vCPUs (AMD EPYC).", "ωB97X-D3(BJ) relaxation of a complex, its vibrations, and single points in four functionals, in PySCF (24 atoms): 3,755 s on 8 vCPUs (AMD EPYC)."]}